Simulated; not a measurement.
{"formula": "Ba3AgPdO6", "space_group": "R-3c", "property": "orbital make-up of the electronic states", "method": {"name": "r²SCAN, with Löwdin's projections of the states", "program": "our DFT code", "known_error": "In our tests on 61 crystals, our DFT code and VASP agreed within 0.05 eV on a centre and 1 point on a share nine times in ten, but another choice of orbitals often changes a share by 10 to 60% of itself, and typically moves a centre by 0.1 eV, or by 0.3 for an early metal's d and 0.7 for a metal's p."}, "notes": ["Our DFT code projects the states on free atoms' orbitals, made orthogonal by Löwdin's method, and our own script averages over energy, so counts and shares are approximate.", "A shell's centre is the mean energy of the middle 80% of its filled states, over all its element's atoms, and its marks are the means around their 10% and 90% points. Its count includes its share of the bonds, so a formally empty shell has one too.", "What a shell has below the lowest energy that is counted, as in the 2s bands of N, O and F, is left out, so its count can be short.", "Energies are from the Fermi level, and states are counted down to −12 eV, or −17 for Ba 5p. A shell may have gaps between its marks, so its centre is a mean and needn't be a level. Weight in a distant band can pull a mark far out, and the centre too.", "Densities of states are of both spins, and are converged to about 5%, except beside narrow peaks and in dips. Those at the Fermi level are averaged over about 0.1 eV, so beside a steep edge they take in its tail.", "The rest of the states lies in shells that aren't named, such as most elements' outer s, or in no orbital, as between the atoms. Most metals' empty p shells aren't projected on, so their neighbours' counts and shares take in part of that weight.", "The empty d shell of Ba is projected on for the shares, and not for the counts.", "The d shell of Ba is wide enough to take in part of the neighbours' states, so its weight at the Fermi level can be too high.", "These states are calculated without spin–orbit coupling, which would split Ba 5p.", "The remaining notes are on the crystal's structure and ground state.", "Without a U, r²SCAN can turn an insulating oxide or halide with moments into a metal.", "r²SCAN can give a metal moments that are too large, or that the real one lacks, and can choose the wrong order."], "caution": "The crystal's structure or ground state is in some doubt; see the notes after the results.", "values": {"filled_shells": {"Ag 4d": {"electrons_per_atom": 9.7, "centre_eV": -3.0, "lower_mark_eV": -4.2, "upper_mark_eV": -1.0}, "Ba 5p": {"electrons_per_atom": 5.8, "centre_eV": -11.3, "lower_mark_eV": -11.7, "upper_mark_eV": -10.1}, "Pd 4d": {"electrons_per_atom": 7.9, "centre_eV": -4.18, "lower_mark_eV": -5.4, "upper_mark_eV": -1.0}, "O 2p": {"electrons_per_atom": 5.1, "centre_eV": -2.41, "lower_mark_eV": -5.0, "upper_mark_eV": -0.8}}, "states_at_the_fermi_level_per_eV_per_atom": 0.38, "mean_states_per_eV_per_atom_in_ranges_from_the_fermi_level": {"−1.5 to 0 eV": 0.85, "−0.3 to 0 eV": 0.42, "0 to 0.3 eV": 0.29, "0 to 1.5 eV": 0.06}, "shares_at_the_fermi_level_percent": {"O 2p": 60, "Ag 4d": 26, "Pd 4d": 7, "Ba 5d": 3, "the rest": 4}, "states_at_the_fermi_level_per_eV_per_atom_of_its_element": {"Ag 4d": 1.08, "Ba 5d": 0.042, "Pd 4d": 0.28, "O 2p": 0.41}}, "structure": {"cell": {"a": 10.071, "c": 12.023}, "sites": [["Ag", "6a", 0, 0, 0.25], ["Ba", "18e", 0.3585, 0, 0.25], ["Pd", "6b", 0, 0, 0], ["O", "36f", 0.0156, 0.1673, 0.3984]], "relaxed_in": "r²SCAN", "starting_structure": "a guess, made by putting other elements into another crystal's structure, and relaxing or resizing it with learned potentials"}, "ground_state": {"method": "r²SCAN", "program": "our DFT code", "energy_above_hull_meV_per_atom": 13, "magnetic_order": "ferromagnetic", "kind_of_order_is_decided_in_this_method": false}, "notes_on_the_results": {"notes": ["Within 1.5 eV of the Fermi level the density of states, per eV and atom and averaged over about 0.1 eV, is highest (1.46) at −1.40 eV. It stays above half of that from −2.12 to −0.73 eV, which reaches beyond those 1.5 eV. Within 1.5 eV of the Fermi level it is lowest (0.000) at +1.10 eV.", "The remaining notes are on the crystal's structure and ground state.", "The magnetic order is undecided, since the lowest states are too close to rank with confidence.", "The Ag ions lie on a symmetry axis and, by a rough count from the net moment, may have their d level partly filled. Uniform strains that split it led to no clearly lower state, but no run started from a Jahn–Teller distortion that alternates from ion to ion. So r²SCAN could have missed a gap that needs such a distortion, or an order of the orbitals or charges.", "The ground state's Fermi level lies about 0.3 eV below a gap of about 1.5 eV, with 2 holes between them for every 22 atoms."]}, "run_times": {"this_property": ["Our DFT code, r²SCAN single point with density of states, 2 runs (22 atoms, 5×5×5 k-mesh, 10×10×10 k-mesh for the density of states, spin-polarised): 89 to 94 s each on 16 vCPUs (AMD EPYC).", "Of these, the runs added for the analysis of the shells (methods run: r²SCAN) used 24 vCPU-minutes.", "Of these, the runs added for the analysis of the Fermi level (methods run: r²SCAN) used 25 vCPU-minutes.", "A calculation may also rest on runs that weren't added for it."]}}